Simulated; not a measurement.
{"formula": "Rb5PaO5", "space_group": "C2/c", "property": "effective masses", "method": {"name": "r²SCAN without spin–orbit coupling or phonons, as the bare bands' conductivity masses, averaged over each edge's carriers at 300 K", "program": "The DFT code and BoltzTraP2 26.3.1"}, "notes": ["A carrier's mass is the harmonic mean over directions.", "The distance to the next band is the least at one k-point, among the states within 0.1 eV of the edge.", "In reality an actinide's 5f bands are much changed by spin–orbit coupling and by correlation, which are left out, so the figures for any edge that is made of them are only a rough guide.", "Coordinates of k are in the reciprocal axes of the conventional cell.", "The remaining notes are on the crystal's structure and ground state.", "Few compounds of Pa have been made, so a missing competing phase is likelier than usual.", "Where empty 5f levels set the gap, that in r²SCAN can be far narrower than a hybrid functional's, and we haven't tested it against measurement.", "With spin–orbit coupling a gap in r²SCAN is usually too narrow, so it needn't be nearer the real one than the gap without."], "caution": "Some of these results are doubtful; see the notes after them.", "structure": {"cell": {"a": 7.581, "b": 11.611, "c": 12.045, "beta": 106.8}, "sites": [["Rb", "4e", 0, 0.0792, 0.25], ["Rb", "8f", 0.129, 0.1277, 0.5519], ["Rb", "8f", 0.1498, 0.3815, 0.0825], ["Pa", "4e", 0, 0.6517, 0.25], ["O", "4e", 0, 0.8354, 0.25], ["O", "8f", 0.1422, 0.3598, 0.621], ["O", "8f", 0.2499, 0.105, 0.1183]], "relaxed_in": "r²SCAN", "starting_structure": "a guess, made by putting other elements into another crystal's structure, and relaxing or resizing it with learned potentials"}, "values": {"electron_mass_mₑ": 0.8, "electron_masses_by_direction_mₑ": {"along b": 0.62, "at 15° from a": 0.88, "at 15° from the normal to the ab plane": 0.98}, "electron_density_of_states_mass_mₑ": 0.78, "effective_density_of_conduction_states_at_300_K_per_cm3": 1.7e+19, "conduction_bottom_at": "Γ", "distance_to_the_next_conduction_band_eV": 0.29, "hole_mass_mₑ": 3.7, "hole_masses_by_direction_mₑ": {"at 8° from [10−1]": 1.7, "at 19° from [101]": 7.0, "along b": 17}, "hole_density_of_states_mass_mₑ": 4.7, "effective_density_of_valence_states_at_300_K_per_cm3": 2.5e+20, "valence_top_at": "zone-boundary point k = (0, 1, 0)", "distance_to_the_next_valence_band_eV": 0.0}, "ground_state": {"method": "r²SCAN", "program": "dft", "energy_above_hull_meV_per_atom": 0, "magnetic_order": "none"}, "notes_on_the_results": {"on_the_method": {"known_error": "We have no test on bands as narrow as its holes', whose masses depend strongly on the functional, and whose real carriers often hop as small polarons."}}, "run_times": {"this_property": ["r²SCAN single point with band energies, 5 runs (22 atoms, 18 k-points): from 12 s (bands at 42 k-points) to 77 s (bands at 320 k-points) on 16 vCPUs (Intel Xeon), summing to 4.2 min.", "r²SCAN single point with band energies (22 atoms, 18 k-points, bands at 5 k-points): 24 s on 4 vCPUs (Intel Xeon).", "BoltzTraP2, band interpolation and Boltzmann transport (22 atoms, 8 bands, 564 irreducible k-points): 17 s on 4 vCPUs (Intel Xeon).", "Together these used 70 vCPU-minutes."]}}